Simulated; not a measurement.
{"series": "The (0001) films of Re (hcp)", "what_changes": "the thickness", "about": "These values are gathered from the members' own records, and the series may have further members that aren't given here. A pair of members is compared in the methods that have both. The methods disagree on it if two put it in opposite orders, each by more than any stated margin, and it's otherwise too close to tell if one is within that margin. Signs are counted likewise. A percentage is null where the mean size is within the margin. Agreement between methods doesn't show that they're right.", "quantities": [{"quantity": "the ballistic conductance per area along [11-20], in 1/(fΩ m²)", "methods_and_checks": [{"for": ["0.22 nm, of Re"], "about": "Plane-wave DFT in VASP, for perfect, free-standing cuts through the crystal, relaxed in r²SCAN in their shortest repeat, and scaled to each other method's lattice. Sizes are nominal. The ballistic conductance counts the open channels at 300 K, and isn't a resistivity. It hasn't been checked against measurements."}, {"for": ["0.45 nm, of Re2", "0.67 nm, of Re3", "0.89 nm, of Re4", "1.12 nm, of Re5", "1.34 nm, of Re6", "1.78 nm, of Re8", "2.23 nm, of Re10", "2.90 nm, of Re13", "4.02 nm, of Re18", "4.91 nm, of Re22"], "about": "Plane-wave DFT in VASP, for perfect, free-standing cuts through the crystal, relaxed in r²SCAN in their shortest repeat, and scaled to each other method's lattice. PBEsol+SOC has spin–orbit coupling. Sizes are nominal. The ballistic conductance counts the open channels at 300 K, and isn't a resistivity. It hasn't been checked against measurements."}], "members": [{"member": "0.22 nm, of Re", "note": "The density hadn't fully settled in the relaxation's last step, so the structure and the moments that are listed with it are less sure. It has moments in r²SCAN, unlike the bulk in these runs. r²SCAN tends to overestimate a metal's moments, so they may be too large or spurious.", "r²SCAN": 3.17, "PBEsol": 3.69, "RPBE": 3.23}, {"member": "0.45 nm, of Re2", "r²SCAN": 1.47, "PBEsol": 1.64, "RPBE": 1.47, "PBEsol+SOC": 1.49}, {"member": "0.67 nm, of Re3", "r²SCAN": 1.78, "PBEsol": 1.85, "RPBE": 1.78, "PBEsol+SOC": 1.68}, {"member": "0.89 nm, of Re4", "r²SCAN": 1.09, "PBEsol": 1.13, "RPBE": 1.09, "PBEsol+SOC": 1.08}, {"member": "1.12 nm, of Re5", "r²SCAN": 1.27, "PBEsol": 1.31, "RPBE": 1.27, "PBEsol+SOC": 1.2}, {"member": "1.34 nm, of Re6", "r²SCAN": 1.15, "PBEsol": 1.2, "RPBE": 1.15, "PBEsol+SOC": 1.11}, {"member": "1.78 nm, of Re8", "r²SCAN": 1.0, "PBEsol": 1.04, "RPBE": 0.998, "PBEsol+SOC": 1.0}, {"member": "2.23 nm, of Re10", "r²SCAN": 1.03, "PBEsol": 1.08, "RPBE": 1.03, "PBEsol+SOC": 1.01}, {"member": "2.90 nm, of Re13", "note": "A start with moments didn't settle or gave no result, so a lower magnetic state may be missed.", "r²SCAN": 1.08, "PBEsol": 1.13, "RPBE": 1.08, "PBEsol+SOC": 1.01}, {"member": "4.02 nm, of Re18", "note": "A start with moments didn't settle or gave no result, so a lower magnetic state may be missed.", "r²SCAN": 1.02, "PBEsol": 1.05, "RPBE": 1.01, "PBEsol+SOC": 0.948}, {"member": "4.91 nm, of Re22", "note": "A start with moments didn't settle or gave no result, so a lower magnetic state may be missed. In RPBE the density hadn't fully settled after three restarts, which can move the work function by tenths of an eV.", "r²SCAN": 0.994, "PBEsol": 1.04, "RPBE": 0.993, "PBEsol+SOC": 0.948}], "agreement": {"margin": 0.03, "all methods": {"on_each_member's_sign": {"agree": 11, "disagree": 0}, "on_each_pair's_order": {"agree": 46, "disagree": 0, "too_close_to_tell": 9}}, "PBEsol against r²SCAN": {"on_each_member's_sign": {"agree": 11, "disagree": 0}, "on_each_pair's_order": {"agree": 49, "disagree": 0, "too_close_to_tell": 6}, "mean_difference": 0.101, "mean_absolute_difference_as_percent_of_the_mean_size": 7.3, "mean_absolute_difference_in_changes_between_members_as_percent_of_their_mean_size": 19.4}, "RPBE against r²SCAN": {"on_each_member's_sign": {"agree": 11, "disagree": 0}, "on_each_pair's_order": {"agree": 49, "disagree": 0, "too_close_to_tell": 6}, "mean_difference": 0.00427, "mean_absolute_difference_as_percent_of_the_mean_size": 0.5, "mean_absolute_difference_in_changes_between_members_as_percent_of_their_mean_size": 2.3}, "PBEsol+SOC against r²SCAN": {"on_each_member's_sign": {"agree": 10, "disagree": 0}, "on_each_pair's_order": {"agree": 36, "disagree": 0, "too_close_to_tell": 9}, "mean_difference": -0.0408, "mean_absolute_difference_as_percent_of_the_mean_size": 3.8, "mean_absolute_difference_in_changes_between_members_as_percent_of_their_mean_size": 17.0}}}, {"quantity": "the ballistic conductance per area along [1-100], in 1/(fΩ m²)", "methods_and_checks": [{"for": ["0.22 nm, of Re"], "about": "Plane-wave DFT in VASP, for perfect, free-standing cuts through the crystal, relaxed in r²SCAN in their shortest repeat, and scaled to each other method's lattice. Sizes are nominal. The ballistic conductance counts the open channels at 300 K, and isn't a resistivity. It hasn't been checked against measurements."}, {"for": ["0.45 nm, of Re2", "0.67 nm, of Re3", "0.89 nm, of Re4", "1.12 nm, of Re5", "1.34 nm, of Re6", "1.78 nm, of Re8", "2.23 nm, of Re10", "2.90 nm, of Re13", "4.02 nm, of Re18", "4.91 nm, of Re22"], "about": "Plane-wave DFT in VASP, for perfect, free-standing cuts through the crystal, relaxed in r²SCAN in their shortest repeat, and scaled to each other method's lattice. PBEsol+SOC has spin–orbit coupling. Sizes are nominal. The ballistic conductance counts the open channels at 300 K, and isn't a resistivity. It hasn't been checked against measurements."}], "members": [{"member": "0.22 nm, of Re", "note": "The density hadn't fully settled in the relaxation's last step, so the structure and the moments that are listed with it are less sure. It has moments in r²SCAN, unlike the bulk in these runs. r²SCAN tends to overestimate a metal's moments, so they may be too large or spurious.", "r²SCAN": 3.14, "PBEsol": 3.65, "RPBE": 3.2}, {"member": "0.45 nm, of Re2", "r²SCAN": 1.48, "PBEsol": 1.66, "RPBE": 1.48, "PBEsol+SOC": 1.5}, {"member": "0.67 nm, of Re3", "r²SCAN": 1.8, "PBEsol": 1.87, "RPBE": 1.8, "PBEsol+SOC": 1.69}, {"member": "0.89 nm, of Re4", "r²SCAN": 1.1, "PBEsol": 1.15, "RPBE": 1.1, "PBEsol+SOC": 1.09}, {"member": "1.12 nm, of Re5", "r²SCAN": 1.27, "PBEsol": 1.31, "RPBE": 1.27, "PBEsol+SOC": 1.21}, {"member": "1.34 nm, of Re6", "r²SCAN": 1.16, "PBEsol": 1.21, "RPBE": 1.16, "PBEsol+SOC": 1.1}, {"member": "1.78 nm, of Re8", "r²SCAN": 1.02, "PBEsol": 1.05, "RPBE": 1.01, "PBEsol+SOC": 1.01}, {"member": "2.23 nm, of Re10", "r²SCAN": 1.04, "PBEsol": 1.1, "RPBE": 1.04, "PBEsol+SOC": 1.01}, {"member": "2.90 nm, of Re13", "note": "A start with moments didn't settle or gave no result, so a lower magnetic state may be missed.", "r²SCAN": 1.09, "PBEsol": 1.14, "RPBE": 1.09, "PBEsol+SOC": 1.01}, {"member": "4.02 nm, of Re18", "note": "A start with moments didn't settle or gave no result, so a lower magnetic state may be missed.", "r²SCAN": 1.03, "PBEsol": 1.06, "RPBE": 1.02, "PBEsol+SOC": 0.948}, {"member": "4.91 nm, of Re22", "note": "A start with moments didn't settle or gave no result, so a lower magnetic state may be missed. In RPBE the density hadn't fully settled after three restarts, which can move the work function by tenths of an eV.", "r²SCAN": 1.01, "PBEsol": 1.05, "RPBE": 1.0, "PBEsol+SOC": 0.947}], "agreement": {"margin": 0.03, "all methods": {"on_each_member's_sign": {"agree": 11, "disagree": 0}, "on_each_pair's_order": {"agree": 45, "disagree": 0, "too_close_to_tell": 10}}, "PBEsol against r²SCAN": {"on_each_member's_sign": {"agree": 11, "disagree": 0}, "on_each_pair's_order": {"agree": 48, "disagree": 0, "too_close_to_tell": 7}, "mean_difference": 0.101, "mean_absolute_difference_as_percent_of_the_mean_size": 7.3, "mean_absolute_difference_in_changes_between_members_as_percent_of_their_mean_size": 20.0}, "RPBE against r²SCAN": {"on_each_member's_sign": {"agree": 11, "disagree": 0}, "on_each_pair's_order": {"agree": 48, "disagree": 0, "too_close_to_tell": 7}, "mean_difference": 0.00273, "mean_absolute_difference_as_percent_of_the_mean_size": 0.6, "mean_absolute_difference_in_changes_between_members_as_percent_of_their_mean_size": 2.7}, "PBEsol+SOC against r²SCAN": {"on_each_member's_sign": {"agree": 10, "disagree": 0}, "on_each_pair's_order": {"agree": 35, "disagree": 0, "too_close_to_tell": 10}, "mean_difference": -0.0485, "mean_absolute_difference_as_percent_of_the_mean_size": 4.4, "mean_absolute_difference_in_changes_between_members_as_percent_of_their_mean_size": 17.8}}}, {"quantity": "the excess energy over the bulk and any surplus element, for the nominal surface, as a mean of both faces, in J/m²", "methods_and_checks": [{"for": ["0.22 nm, of Re"], "about": "Plane-wave DFT in VASP, for perfect, free-standing cuts through the crystal, relaxed in r²SCAN in their shortest repeat, and scaled to each other method's lattice. Sizes are nominal. The ballistic conductance counts the open channels at 300 K, and isn't a resistivity. It hasn't been checked against measurements."}, {"for": ["0.45 nm, of Re2", "0.67 nm, of Re3", "0.89 nm, of Re4", "1.12 nm, of Re5", "1.34 nm, of Re6", "1.78 nm, of Re8", "2.23 nm, of Re10", "2.90 nm, of Re13", "4.02 nm, of Re18", "4.91 nm, of Re22"], "about": "Plane-wave DFT in VASP, for perfect, free-standing cuts through the crystal, relaxed in r²SCAN in their shortest repeat, and scaled to each other method's lattice. PBEsol+SOC has spin–orbit coupling. Sizes are nominal. The ballistic conductance counts the open channels at 300 K, and isn't a resistivity. It hasn't been checked against measurements."}], "members": [{"member": "0.22 nm, of Re", "note": "The density hadn't fully settled in the relaxation's last step, so the structure and the moments that are listed with it are less sure. It has moments in r²SCAN, unlike the bulk in these runs. r²SCAN tends to overestimate a metal's moments, so they may be too large or spurious.", "r²SCAN": 3.63, "PBEsol": 3.98, "RPBE": 3.31}, {"member": "0.45 nm, of Re2", "r²SCAN": 2.72, "PBEsol": 2.92, "RPBE": 2.38}, {"member": "0.67 nm, of Re3", "r²SCAN": 3.03, "PBEsol": 3.21, "RPBE": 2.67}, {"member": "0.89 nm, of Re4", "r²SCAN": 2.68, "PBEsol": 2.89, "RPBE": 2.35}, {"member": "1.12 nm, of Re5", "r²SCAN": 2.84, "PBEsol": 3.04, "RPBE": 2.5}, {"member": "1.34 nm, of Re6", "r²SCAN": 2.73, "PBEsol": 2.95, "RPBE": 2.41}, {"member": "1.78 nm, of Re8", "r²SCAN": 2.72, "PBEsol": 2.95, "RPBE": 2.4}, {"member": "2.23 nm, of Re10", "r²SCAN": 2.74, "PBEsol": 2.97, "RPBE": 2.42}, {"member": "2.90 nm, of Re13", "note": "A start with moments didn't settle or gave no result, so a lower magnetic state may be missed.", "r²SCAN": 2.76, "PBEsol": 2.98, "RPBE": 2.43}, {"member": "4.02 nm, of Re18", "note": "A start with moments didn't settle or gave no result, so a lower magnetic state may be missed.", "r²SCAN": 2.74, "PBEsol": 2.98, "RPBE": 2.42}, {"member": "4.91 nm, of Re22", "note": "A start with moments didn't settle or gave no result, so a lower magnetic state may be missed. In RPBE the density hadn't fully settled after three restarts, which can move the work function by tenths of an eV.", "r²SCAN": 2.74, "PBEsol": 2.98, "RPBE": 2.42}], "agreement": {"margin": 0.03, "all methods": {"on_each_member's_sign": {"agree": 11, "disagree": 0}, "on_each_pair's_order": {"agree": 34, "disagree": 0, "too_close_to_tell": 21}}, "PBEsol against r²SCAN": {"on_each_member's_sign": {"agree": 11, "disagree": 0}, "on_each_pair's_order": {"agree": 34, "disagree": 0, "too_close_to_tell": 21}, "mean_difference": 0.229, "mean_absolute_difference_as_percent_of_the_mean_size": 8.0, "mean_absolute_difference_in_changes_between_members_as_percent_of_their_mean_size": 18.4}, "RPBE against r²SCAN": {"on_each_member's_sign": {"agree": 11, "disagree": 0}, "on_each_pair's_order": {"agree": 34, "disagree": 0, "too_close_to_tell": 21}, "mean_difference": -0.329, "mean_absolute_difference_as_percent_of_the_mean_size": 11.6, "mean_absolute_difference_in_changes_between_members_as_percent_of_their_mean_size": 5.8}}}]}